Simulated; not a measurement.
{"material": "Fm-3m CaF₂(111) on P-31m CaSb₂O₆(11-20)", "family": "junctions of semiconductors and insulators", "design": {"substrate": "CaSb2O6", "film": "CaF2", "fit": 1}, "method": "One abrupt interface between two stoichiometric slabs in vacuum, at 0 K, with the film strained to the substrate. Indices are on the axes of each space group's standard setting. Each crystal was relaxed beforehand in r²SCAN+rVV10 in VASP. The learned potential PET-MAD ranked its faces and endings, and with D3 chose the arrangement, and but for magnetic metals and some other magnets set the film's thinning and inner displacements and each slab's far face, which DFT holds as they are. r²SCAN+rVV10 in our DFT code (PAW, 480 eV, dipole correction) relaxed up to 6 Å on each side of the interface, and the same atoms of each slab alone, for up to three pairs of endings. The values are those of the pair with the highest work of separation less the cost of its two cuts, which is the potential's less what the bare slabs gain in DFT. Band edges are those of the unstrained bulk crystals in HSE06, plus any spin–orbit shift from r²SCAN in VASP, lined up by the atoms' potentials in each slab's middle, and followed to the interface along any field there.", "check_against_measurements": {"summary": "The valence offsets were compared with published measurements on 103 pairs, whatever face was measured, and the conduction offsets on 40, many of them derived from measured gaps. They were 0.91 and 0.93 eV off (root mean square). Half of the valence offsets were within 0.38 eV, but 19 missed by over 1 eV, and the worst by 3.9 eV. Sorted afterwards, those with a face that is said to be made neutral by a partly filled plane, or with a warning of a field, did no better than predicting no change, and those with a gap of over 6 eV were about 1.2 eV off. The work and the dipole are unchecked. About a fifth of the library was added after this comparison: most of its magnets, ordered alloys and semimetals, every crystal of over 24 atoms, and those with Pr, Nd or a noble gas.", "properties": {"valence offset": {"bar": "missed, with a mean error in a change of 0.92 eV, against a bar of 0.35 and 1.76 for predicting no change", "least_change_taken_as_resolved": "0.95 eV"}, "conduction offset": {"bar": "missed, with a mean error in a change of 0.70 eV, against a bar of 0.35 and 1.42 for predicting no change", "least_change_taken_as_resolved": "0.95 eV"}}}, "known_limit": "Our DFT code often warns that a k-mesh, which is shifted off Γ, lacks the crystal's symmetry. For 107 bulk crystals with that warning, the HSE06 gaps were within 0.1 eV of VASP's. Its effect on the slabs is untested.", "warnings": ["Nothing tests how far the two crystals would react in time, or whether this interface could be grown. Other faces, endings or oxygen contents can give very different values."], "caution": "Some of these results are doubtful; see the notes after them.", "substrate": {"formula": "CaSb2O6", "space_group": "P-31m", "lattice_lengths_A": [5.253, 5.253, 4.989], "face": "(11-20)", "cells_in_the_ending": 1, "outer_planes_before_relaxing": "O₃, CaSb₂ at 1.0 Å, O₃ at 1.8 Å, O₃ at 2.7 Å", "on_the_relaxed_bare_face": "each element's outermost atom lies at a depth of 0.0 Å for O, 0.9 Å for Ca and 1.0 Å for Sb", "hse06_gap_eV": 4.8, "r2scan_rvv10_gap_without_spin_orbit_coupling_eV": 3.64, "spin_orbit_coupling_included": true, "bare_ionisation_energy_eV": 9.18, "bare_electron_affinity_eV": 4.38}, "film": {"formula": "CaF2", "space_group": "Fm-3m", "lattice_lengths_A": [5.427, 5.427, 5.427], "face": "(111)", "cells_in_the_ending": 1, "outer_planes_before_relaxing": "F, Ca at 0.8 Å, F at 1.6 Å", "on_the_relaxed_bare_face": "each element's outermost atom lies at a depth of 0.0 Å for F and 0.8 Å for Ca", "note": "The lattice lengths are the unstrained crystal's, and the bare levels the strained film's.", "hse06_gap_eV": 9.49, "r2scan_rvv10_gap_without_spin_orbit_coupling_eV": 7.94, "spin_orbit_coupling_included": false, "bare_ionisation_energy_eV": 9.62, "bare_electron_affinity_eV": 0.13}, "fit": "7 cells of CaF₂(111) on 2 of CaSb₂O₆(11-20), with [12-3] along [0001], in 90.8 Å² and 252 atoms; the film is strained by +3.5% and −1.7% in the plane and −0.7% along its normal", "values": {"valence_offset_eV": -1.97, "conduction_offset_eV": 2.72, "work_of_separation_J_per_m2": 1.27, "shortest_distance_across_A": 2.0, "interface_dipole_eV": -1.52, "alignment": "straddling (type I), with the lower conduction edge in CaSb₂O₆ and the higher valence edge in CaSb₂O₆"}, "standard_errors": {}, "definitions": {"valence_offset_eV": "The film's valence edge less the substrate's.", "conduction_offset_eV": "The film's conduction edge less the substrate's.", "work_of_separation_J_per_m2": "The energy to part the interface into two relaxed slabs, with the film still strained.", "shortest_distance_across_A": "The shortest distance between an atom of the substrate and one of the film.", "interface_dipole_eV": "How far joining raises the film's levels against the substrate's, from where a common vacuum level puts them."}, "search": ["the learned potential PET-MAD, with D3's dispersion, relaxed 32 placings, and has a work of separation of 1.29 J/m² for this one", "CaSb₂O₆ ends, before relaxing and in one cell of its face, in O₃, CaSb₂ at 1.0 Å, O₃ at 1.8 Å, O₃ at 2.7 Å", "CaF₂ ends, before relaxing and in one cell of its face, in F, Ca at 0.8 Å, F at 1.6 Å"], "other_endings": [], "bonding": "shortest distance across 2.00 Å (F–Sb, the film's atom first); contacts within 1.17 times their covalent radii and 0.7 Å of both atoms' shortest: F–Sb 4.4 per nm² at 2.00–2.14 Å, Ca–O 6.6 per nm² at 2.22–2.57 Å, F–Ca 2.2 per nm² at 2.36–2.37 Å", "structure": {"cell_A": [[-9.979, 0.0, 0.0], [-4.989, -9.098, 0.0], [0.0, 0.0, 50.4]], "symbols": "O O O Ca Sb Sb O O O O O O Ca Sb Sb O O O O O O Ca Sb Sb O O O O O O Ca Sb Sb O O O O O O Ca Sb Sb O O O O O O Ca Sb Sb O O O O O O Ca Sb Sb O O O O O O Ca Sb Sb O O O O O O Ca Sb Sb O O O O O O Ca Sb Sb O O O O O O Ca Sb Sb O O O O O O Ca Sb Sb O O O O O O Ca Sb Sb O O O O O O Ca Sb Sb O O O F Ca F F Ca F F Ca F F Ca F F Ca F F Ca F F Ca F F Ca F F Ca F F Ca F F Ca F F Ca F F Ca F F Ca F F Ca F F Ca F F Ca F F Ca F F Ca F F Ca F F Ca F F Ca F F Ca F F Ca F F Ca F F Ca F F Ca F F Ca F F Ca F F Ca F F Ca F F Ca F F Ca F F Ca F F Ca F F Ca F F Ca F F Ca F F Ca F F Ca F F Ca F F Ca F", "substrate_atoms": 126, "positions_from_the_learned_potential_A": [[-8.57, -7.45, 7.16], [-8.57, -1.65, 7.15], [-8.77, -4.55, 7.39], [-9.84, -0.0, 8.12], [-7.79, -3.01, 8.14], [-7.79, -6.09, 8.14], [-6.54, -4.55, 8.6], [-6.46, -1.76, 9.06], [-6.46, -7.34, 9.06], [-8.65, -2.9, 9.9], [-8.65, -6.2, 9.9], [-8.58, -0.0, 10.08], [-10.07, -4.55, 10.76], [-7.48, -7.58, 10.76], [-7.48, -1.52, 10.76], [-6.38, -0.0, 11.43], [-6.39, -6.22, 11.74], [-6.39, -2.88, 11.74], [-8.58, -7.42, 12.43], [-8.58, -1.67, 12.43], [-8.58, -4.55, 12.7], [-9.98, -0.0, 13.4], [-7.48, -3.03, 13.4], [-7.48, -6.07, 13.4], [-6.39, -4.55, 14.09], [-6.39, -1.67, 14.36], [-6.39, -7.42, 14.36], [-8.58, -2.88, 15.06], [-8.58, -6.22, 15.06], [-8.58, -0.0, 15.33], [-9.98, -4.55, 16.02], [-7.48, -7.58, 16.02], [-7.48, -1.52, 16.02], [-6.39, -0.0, 16.72], [-6.39, -6.22, 16.99], [-6.39, -2.88, 16.99], [-8.58, -7.42, 17.68], [-8.58, -1.67, 17.68], [-8.58, -4.55, 17.96], [-9.98, -0.0, 18.65], [-7.48, -3.03, 18.65], [-7.48, -6.07, 18.65], [-6.39, -4.55, 19.34], [-6.4, -1.67, 19.6], [-6.42, -7.43, 19.63], [-8.58, -2.87, 20.3], [-8.61, -6.22, 20.29], [-13.56, -9.07, 20.57], [-9.96, -4.54, 21.27], [-7.54, -7.55, 21.3], [-7.5, -1.51, 21.26], [-6.36, -0.01, 21.91], [-6.44, -6.15, 22.22], [-6.39, -2.85, 22.25], [-8.62, -7.36, 22.98], [-8.57, -1.6, 22.92], [-8.58, -4.46, 23.25], [-5.07, -0.1, 23.82], [-7.45, -2.91, 23.93], [-7.49, -6.0, 23.93], [-6.58, -4.45, 24.81], [-6.51, -1.6, 24.98], [-6.5, -7.33, 24.82], [-13.56, -7.45, 7.16], [-3.58, -1.65, 7.15], [-3.78, -4.55, 7.39], [-4.85, -0.0, 8.12], [-2.8, -3.01, 8.14], [-12.78, -6.09, 8.14], [-11.53, -4.55, 8.6], [-1.47, -1.76, 9.06], [-11.45, -7.34, 9.06], [-3.66, -2.9, 9.9], [-3.66, -6.2, 9.9], [-3.59, -0.0, 10.08], [-5.08, -4.55, 10.76], [-12.47, -7.58, 10.76], [-2.49, -1.52, 10.76], [-1.39, -0.0, 11.43], [-11.38, -6.22, 11.74], [-11.38, -2.88, 11.74], [-13.56, -7.42, 12.43], [-3.59, -1.67, 12.43], [-3.59, -4.55, 12.7], [-4.99, -0.0, 13.4], [-2.49, -3.03, 13.4], [-12.47, -6.07, 13.4], [-11.38, -4.55, 14.09], [-1.4, -1.67, 14.36], [-11.38, -7.42, 14.36], [-3.59, -2.88, 15.06], [-3.59, -6.22, 15.06], [-3.59, -0.0, 15.33], [-4.99, -4.55, 16.02], [-12.47, -7.58, 16.02], [-2.49, -1.52, 16.02], [-1.4, -0.0, 16.72], [-11.38, -6.22, 16.99], [-11.38, -2.88, 16.99], [-13.56, -7.42, 17.68], [-3.59, -1.67, 17.68], [-3.59, -4.55, 17.96], [-4.99, -0.0, 18.65], [-2.49, -3.03, 18.65], [-12.47, -6.07, 18.65], [-11.38, -4.55, 19.34], [-1.42, -1.65, 19.61], [-11.38, -7.42, 19.61], [-3.6, -2.88, 20.3], [-3.57, -6.21, 20.33], [-8.61, -9.09, 20.62], [-4.95, -4.54, 21.33], [-12.45, -7.57, 21.29], [-2.51, -1.53, 21.29], [-6.44, -9.08, 21.97], [-11.27, -6.28, 22.26], [-11.33, -2.87, 22.21], [-13.47, -7.48, 23.0], [-3.61, -1.78, 22.92], [-3.34, -4.66, 23.13], [-5.18, -9.06, 23.86], [-2.41, -3.08, 23.91], [-12.28, -6.19, 23.98], [-11.48, -4.59, 24.92], [-1.5, -1.7, 24.82], [-11.27, -7.47, 24.99], [-12.66, -5.0, 43.25], [-4.81, -4.58, 42.45], [-4.11, -6.74, 41.67], [-4.77, -4.61, 40.13], [-4.06, -6.77, 39.35], [-12.62, -5.03, 38.58], [-4.02, -6.79, 37.01], [-12.58, -5.05, 36.24], [-4.76, -4.61, 35.46], [-12.57, -5.06, 33.9], [-4.74, -4.62, 33.13], [-4.04, -6.78, 32.35], [-4.73, -4.62, 30.79], [-4.02, -6.76, 30.03], [-12.58, -4.97, 29.36], [-13.6, -6.95, 27.82], [-2.86, -4.93, 27.09], [-5.07, -4.6, 27.43], [-13.37, -8.9, 43.25], [-5.52, -8.48, 42.45], [-9.81, -1.54, 41.67], [-5.48, -8.51, 40.13], [-9.76, -1.57, 39.35], [-13.33, -8.93, 38.58], [-9.72, -1.59, 37.01], [-13.3, -8.95, 36.24], [-5.47, -8.51, 35.46], [-13.28, -8.96, 33.9], [-5.46, -8.52, 33.13], [-9.75, -1.58, 32.35], [-5.36, -8.51, 30.76], [-9.74, -1.63, 30.02], [-8.29, -0.17, 29.08], [-9.98, -2.01, 27.67], [-8.09, -0.77, 26.87], [-4.93, -8.85, 26.2], [-6.24, -6.3, 43.25], [-8.37, -5.88, 42.45], [-7.67, -8.04, 41.67], [-8.33, -5.91, 40.13], [-7.62, -8.07, 39.35], [-6.21, -6.33, 38.58], [-7.58, -8.09, 37.01], [-6.17, -6.35, 36.24], [-8.32, -5.91, 35.46], [-6.15, -6.36, 33.9], [-8.31, -5.92, 33.13], [-7.61, -8.08, 32.35], [-8.25, -5.95, 30.8], [-7.56, -8.03, 30.02], [-6.14, -6.35, 29.16], [-7.53, -7.93, 27.58], [-5.66, -6.7, 26.82], [-8.69, -5.94, 25.67], [-1.97, -1.1, 43.25], [-4.1, -0.68, 42.45], [-3.4, -2.84, 41.67], [-4.05, -0.71, 40.13], [-3.35, -2.87, 39.35], [-1.93, -1.13, 38.58], [-3.3, -2.89, 37.01], [-1.89, -1.16, 36.24], [-4.04, -0.71, 35.46], [-1.88, -1.16, 33.9], [-4.03, -0.72, 33.13], [-3.33, -2.88, 32.35], [-4.01, -0.69, 30.79], [-3.28, -2.83, 30.05], [-1.88, -1.0, 29.27], [-3.03, -2.73, 27.72], [-1.92, -0.92, 26.87], [-4.03, -0.44, 25.9], [-9.81, -7.6, 43.25], [-11.94, -7.18, 42.45], [-6.25, -0.24, 41.67], [-11.89, -7.21, 40.13], [-6.2, -0.27, 39.35], [-9.77, -7.63, 38.58], [-6.15, -0.29, 37.01], [-9.73, -7.65, 36.24], [-11.88, -7.21, 35.46], [-9.72, -7.66, 33.9], [-11.87, -7.22, 33.13], [-6.18, -0.28, 32.35], [-11.87, -7.3, 30.75], [-6.16, -0.34, 30.0], [-9.72, -7.63, 29.19], [-6.03, -0.31, 27.63], [-9.81, -7.62, 26.87], [-3.77, -6.17, 25.37], [-5.53, -2.4, 43.25], [-7.66, -1.98, 42.45], [-6.96, -4.14, 41.67], [-7.62, -2.01, 40.13], [-6.91, -4.17, 39.35], [-5.49, -2.43, 38.58], [-6.87, -4.19, 37.01], [-5.46, -2.45, 36.24], [-7.61, -2.01, 35.46], [-5.44, -2.46, 33.9], [-7.59, -2.02, 33.13], [-6.89, -4.18, 32.35], [-7.58, -2.11, 30.76], [-6.81, -4.17, 29.95], [-5.37, -2.42, 29.23], [-7.38, -2.88, 27.48], [-5.26, -2.42, 26.84], [-8.92, -2.57, 25.29], [-9.09, -3.7, 43.25], [-11.22, -3.28, 42.45], [-10.52, -5.44, 41.67], [-11.18, -3.31, 40.13], [-10.47, -5.47, 39.35], [-9.06, -3.73, 38.58], [-10.43, -5.49, 37.01], [-9.02, -3.75, 36.24], [-11.17, -3.31, 35.46], [-9.01, -3.76, 33.9], [-11.16, -3.32, 33.13], [-10.46, -5.48, 32.35], [-11.09, -3.32, 30.77], [-10.45, -5.56, 30.06], [-8.99, -4.06, 29.16], [-10.68, -5.6, 27.61], [-9.25, -4.01, 26.91], [-3.8, -3.24, 25.33]], "relaxed_positions_A": [[-8.57, -7.45, 7.16], [-8.57, -1.65, 7.15], [-8.77, -4.55, 7.39], [-9.84, -0.0, 8.12], [-7.79, -3.01, 8.14], [-7.79, -6.09, 8.14], [-6.54, -4.55, 8.6], [-6.46, -1.76, 9.06], [-6.46, -7.34, 9.06], [-8.65, -2.9, 9.9], [-8.65, -6.2, 9.9], [-8.58, -0.0, 10.08], [-10.07, -4.55, 10.76], [-7.48, -7.58, 10.76], [-7.48, -1.52, 10.76], [-6.38, -0.0, 11.43], [-6.39, -6.22, 11.74], [-6.39, -2.88, 11.74], [-8.58, -7.42, 12.43], [-8.58, -1.67, 12.43], [-8.58, -4.55, 12.7], [-9.98, 0.0, 13.4], [-7.48, -3.03, 13.4], [-7.48, -6.07, 13.4], [-6.39, -4.55, 14.09], [-6.39, -1.67, 14.36], [-6.39, -7.42, 14.36], [-8.58, -2.88, 15.06], [-8.58, -6.22, 15.06], [-8.58, 0.0, 15.33], [-9.98, -4.55, 16.02], [-7.48, -7.58, 16.02], [-7.48, -1.52, 16.02], [-6.39, 0.0, 16.72], [-6.39, -6.22, 16.99], [-6.39, -2.88, 16.99], [-8.58, -7.42, 17.68], [-8.58, -1.67, 17.68], [-8.58, -4.55, 17.96], [-9.98, 0.0, 18.65], [-7.48, -3.03, 18.65], [-7.48, -6.07, 18.65], [-6.39, -4.55, 19.34], [-6.4, -1.67, 19.6], [-6.42, -7.43, 19.64], [-8.58, -2.87, 20.3], [-8.61, -6.22, 20.29], [-13.57, -9.07, 20.58], [-9.96, -4.54, 21.26], [-7.54, -7.55, 21.29], [-7.5, -1.5, 21.25], [-6.37, -0.01, 21.9], [-6.44, -6.15, 22.21], [-6.38, -2.85, 22.25], [-8.62, -7.36, 22.97], [-8.56, -1.61, 22.91], [-8.59, -4.47, 23.26], [-5.05, -0.1, 23.79], [-7.45, -2.91, 23.92], [-7.48, -6.0, 23.91], [-6.57, -4.46, 24.8], [-6.51, -1.6, 24.97], [-6.5, -7.33, 24.81], [-13.56, -7.45, 7.16], [-3.58, -1.65, 7.15], [-3.78, -4.55, 7.39], [-4.85, -0.0, 8.12], [-2.8, -3.01, 8.14], [-12.78, -6.09, 8.14], [-11.53, -4.55, 8.6], [-1.47, -1.76, 9.06], [-11.45, -7.34, 9.06], [-3.66, -2.9, 9.9], [-3.66, -6.2, 9.9], [-3.59, -0.0, 10.08], [-5.08, -4.55, 10.76], [-12.47, -7.58, 10.76], [-2.49, -1.52, 10.76], [-1.39, -0.0, 11.43], [-11.38, -6.22, 11.74], [-11.38, -2.88, 11.74], [-13.56, -7.42, 12.43], [-3.59, -1.67, 12.43], [-3.59, -4.55, 12.7], [-4.99, 0.0, 13.4], [-2.49, -3.03, 13.4], [-12.47, -6.07, 13.4], [-11.38, -4.55, 14.09], [-1.4, -1.67, 14.36], [-11.38, -7.42, 14.36], [-3.59, -2.88, 15.06], [-3.59, -6.22, 15.06], [-3.59, 0.0, 15.33], [-4.99, -4.55, 16.02], [-12.47, -7.58, 16.02], [-2.49, -1.52, 16.02], [-1.4, 0.0, 16.72], [-11.38, -6.22, 16.99], [-11.38, -2.88, 16.99], [-13.56, -7.42, 17.68], [-3.59, -1.67, 17.68], [-3.59, -4.55, 17.96], [-4.99, 0.0, 18.65], [-2.49, -3.03, 18.65], [-12.47, -6.07, 18.65], [-11.38, -4.55, 19.34], [-1.42, -1.66, 19.62], [-11.38, -7.42, 19.61], [-3.59, -2.88, 20.3], [-3.57, -6.21, 20.33], [-8.61, -9.1, 20.63], [-4.94, -4.54, 21.31], [-12.45, -7.57, 21.28], [-2.51, -1.53, 21.28], [-6.44, -9.08, 21.96], [-11.27, -6.28, 22.25], [-11.33, -2.87, 22.2], [-13.46, -7.48, 23.0], [-3.6, -1.79, 22.92], [-3.34, -4.66, 23.13], [-5.17, -9.06, 23.84], [-2.4, -3.08, 23.89], [-12.28, -6.19, 23.96], [-11.48, -4.59, 24.92], [-1.49, -1.71, 24.81], [-11.28, -7.47, 24.98], [-12.66, -4.99, 43.2], [-4.82, -4.57, 42.4], [-4.12, -6.73, 41.62], [-4.77, -4.6, 40.08], [-4.07, -6.76, 39.31], [-12.63, -5.02, 38.53], [-4.02, -6.78, 36.96], [-12.59, -5.04, 36.19], [-4.76, -4.6, 35.42], [-12.58, -5.05, 33.85], [-4.75, -4.61, 33.08], [-4.05, -6.77, 32.3], [-4.74, -4.61, 30.76], [-4.03, -6.75, 29.99], [-12.59, -4.96, 29.33], [-13.61, -6.94, 27.8], [-2.86, -4.92, 27.05], [-5.06, -4.6, 27.44], [-13.38, -8.89, 43.2], [-5.53, -8.47, 42.4], [-9.82, -1.53, 41.62], [-5.49, -8.5, 40.08], [-9.77, -1.56, 39.31], [-13.34, -8.92, 38.53], [-9.73, -1.58, 36.96], [-13.3, -8.94, 36.19], [-5.48, -8.5, 35.42], [-13.29, -8.95, 33.85], [-5.46, -8.51, 33.08], [-9.75, -1.57, 32.3], [-5.37, -8.5, 30.74], [-9.75, -1.63, 29.97], [-8.3, -0.17, 29.05], [-9.99, -2.01, 27.65], [-8.09, -0.78, 26.83], [-4.94, -8.85, 26.18], [-6.25, -6.29, 43.2], [-8.38, -5.87, 42.4], [-7.68, -8.03, 41.62], [-8.34, -5.9, 40.08], [-7.63, -8.06, 39.31], [-6.21, -6.32, 38.53], [-7.59, -8.08, 36.96], [-6.17, -6.34, 36.19], [-8.33, -5.9, 35.42], [-6.16, -6.35, 33.85], [-8.31, -5.91, 33.08], [-7.61, -8.07, 32.3], [-8.26, -5.95, 30.77], [-7.57, -8.03, 29.97], [-6.15, -6.34, 29.14], [-7.53, -7.93, 27.57], [-5.66, -6.68, 26.78], [-8.68, -5.94, 25.68], [-1.97, -1.1, 43.2], [-4.1, -0.67, 42.4], [-3.4, -2.83, 41.62], [-4.06, -0.7, 40.08], [-3.35, -2.86, 39.31], [-1.94, -1.12, 38.53], [-3.31, -2.88, 36.96], [-1.9, -1.15, 36.19], [-4.05, -0.71, 35.42], [-1.88, -1.15, 33.85], [-4.04, -0.71, 33.08], [-3.34, -2.87, 32.3], [-4.02, -0.68, 30.76], [-3.28, -2.82, 30.01], [-1.88, -1.0, 29.25], [-3.03, -2.73, 27.69], [-1.91, -0.91, 26.84], [-4.04, -0.44, 25.9], [-9.81, -7.59, 43.2], [-11.94, -7.17, 42.4], [-6.25, -0.23, 41.62], [-11.9, -7.2, 40.08], [-6.2, -0.26, 39.31], [-9.78, -7.62, 38.53], [-6.16, -0.28, 36.96], [-9.74, -7.64, 36.19], [-11.89, -7.2, 35.42], [-9.73, -7.65, 33.85], [-11.88, -7.21, 33.08], [-6.19, -0.27, 32.3], [-11.89, -7.3, 30.72], [-6.17, -0.33, 29.96], [-9.73, -7.63, 29.17], [-6.04, -0.31, 27.6], [-9.82, -7.63, 26.83], [-3.76, -6.18, 25.36], [-5.54, -2.4, 43.2], [-7.67, -1.97, 42.4], [-6.97, -4.13, 41.62], [-7.62, -2.0, 40.08], [-6.92, -4.16, 39.31], [-5.5, -2.42, 38.53], [-6.87, -4.18, 36.96], [-5.46, -2.45, 36.19], [-7.61, -2.01, 35.42], [-5.45, -2.45, 33.85], [-7.6, -2.01, 33.08], [-6.9, -4.17, 32.3], [-7.58, -2.11, 30.73], [-6.81, -4.16, 29.89], [-5.37, -2.41, 29.21], [-7.38, -2.9, 27.48], [-5.26, -2.42, 26.8], [-8.91, -2.57, 25.28], [-9.1, -3.7, 43.2], [-11.23, -3.27, 42.4], [-10.53, -5.43, 41.62], [-11.19, -3.3, 40.08], [-10.48, -5.46, 39.31], [-9.06, -3.72, 38.53], [-10.44, -5.48, 36.96], [-9.03, -3.75, 36.19], [-11.18, -3.3, 35.42], [-9.01, -3.75, 33.85], [-11.16, -3.31, 33.08], [-10.46, -5.47, 32.3], [-11.1, -3.32, 30.75], [-10.46, -5.55, 30.01], [-9.01, -4.05, 29.13], [-10.68, -5.6, 27.6], [-9.28, -4.02, 26.87], [-3.79, -3.24, 25.32]], "largest_force_eV_per_A": 0.027}, "notes_on_the_results": {"warnings": ["The joined cell has rearranged, moving an atom of F in CaF₂ by 2.7 Å, and another search could end elsewhere."]}, "run_times": ["structure search with the learned potential PET-MAD and D3 (252 atoms): 1,331 s on 16 vCPUs (AMD EPYC).", "r²SCAN+rVV10 potentials and edges of a bulk crystal in our DFT code, 2 runs (3 to 9 atoms): 4 to 9 s each on 16 vCPUs (AMD EPYC, Intel Xeon).", "HSE06 band edges of a bulk crystal in our DFT code, 2 runs (3 to 9 atoms): 5 to 10 s each on 16 vCPUs (AMD EPYC, Intel Xeon).", "r²SCAN+rVV10 relaxation of a slab in our DFT code, 3 runs (126 to 252 atoms): 133 to 754 s each on 16 vCPUs (Intel Xeon).", "r²SCAN+rVV10 single point of a slab in our DFT code (252 atoms): 490 s on 60 vCPUs (Intel Xeon).", "r²SCAN+rVV10 single point of a slab in our DFT code, 2 runs (126 atoms): 384 to 549 s each on 16 vCPUs (Intel Xeon)."]}